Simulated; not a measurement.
{"formula": "Rb2HfH6", "space_group": "Ama2", "property": "elastic stiffness", "method": {"name": "r²SCAN, from the stresses under strains of about 1% with the atoms relaxed, at 0 K", "program": "dft", "known_error": "In our tests of r²SCAN on semiconductors and insulators without moments, the bulk modulus was typically 6% from the measured one (167 crystals), and the shear modulus 4%, mostly too high (57)."}, "notes": ["The constants are the independent ones, in Voigt's notation, with x along a and y in the plane of a and b.", "The first three moduli are a polycrystal's, as Hill's means of Reuss's and Voigt's bounds, and they give the sound speeds and the Debye temperature. The hydrostatic bulk modulus is a single crystal's, in the limit of zero pressure. The minimum conductivity is Cahill's estimate of what vibrations alone would carry in the same solid fully disordered, at high temperature, and isn't the crystal's.", "An elastically stable crystal can still have unstable vibrations.", "The values leave out spin–orbit coupling.", "The remaining notes are on the crystal's structure and ground state.", "The gap in r²SCAN is typically 20 to 30% too narrow, by our tests."], "caution": "Some of these results are doubtful; see the notes after them.", "structure": {"cell": {"a": 6.415, "b": 11.886, "c": 6.711}, "sites": [["Rb", "8c", 0.0021, 0.1631, 0], ["Hf", "4b", 0.25, 0.4631, 0.0313], ["H", "4a", 0, 0, 0.3247], ["H", "4b", 0.25, 0.3242, 0.1751], ["H", "4b", 0.25, 0.3375, 0.8416], ["H", "4b", 0.25, 0.4881, 0.3175], ["H", "8c", 0.0512, 0.0895, 0.5896]], "relaxed_in": "r²SCAN", "starting_structure": "a guess, made by putting other elements into another crystal's structure, and relaxing or resizing it with learned potentials"}, "values": {"bulk_modulus_GPa": 34.9, "shear_modulus_GPa": 18.1, "young_modulus_GPa": 46.2, "poisson_ratio": 0.28, "elastically_stable": true, "elastic_constants_GPa": {"C11": 110, "C12": 16.5, "C13": 12.7, "C22": 55.2, "C23": 19.9, "C33": 60.1, "C44": 20.6, "C55": 7.0, "C66": 17.9}, "density_g_per_cm3": 4.61, "hydrostatic_bulk_modulus_GPa": 33.9, "bulk_modulus_bounds_GPa": [33.9, 35.9], "shear_modulus_bounds_GPa": [15.3, 20.8], "universal_anisotropy_index": 1.9, "bulk_over_shear_modulus": 1.93, "young_moduli_along_x_y_z_GPa": [104, 47.2, 52.5], "linear_compressibilities_along_x_y_z_per_TPa": [5.97, 12.3, 11.3], "longitudinal_sound_speed_km_per_s": 3.57, "transverse_sound_speed_km_per_s": 1.98, "mean_sound_speed_km_per_s": 2.2, "debye_temperature_K": 271, "minimum_lattice_thermal_conductivity_W_per_m_K": 0.71}, "ground_state": {"method": "r²SCAN", "program": "dft", "energy_above_hull_meV_per_atom": 0, "magnetic_order": "none"}, "notes_on_the_results": {"notes": ["The crystal is so anisotropic that its polycrystal's shear modulus, and what follows from that, is only a rough guide.", "The remaining notes are on the crystal's structure and ground state.", "The crystal's relaxation began in space group Cc with 18 atoms in the primitive cell, and ended within 0.03 Å of the higher symmetry of space group Ama2."]}, "run_times": {"this_property": ["r²SCAN relaxation in a fixed cell for the elastic constants, 9 runs (18 atoms, 90 k-points): from 7 s to 35 s (both of those: 4 steps) on 16 vCPUs, summing to 3.2 min."]}}